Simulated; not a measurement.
{"series": "added HX (0.7 per nm², or 1/7 for each (1×1) cell of the unreconstructed face), on α-quartz SiO₂(0001) with 9.7 geminal silanols per nm²", "what_changes": "the halogen X", "about": "These values are gathered from the members' own records, and the series may have further members that aren't given here. A pair of members is compared in the methods that have both. The methods disagree on it if two put it in opposite orders, each by more than any stated margin, and it's otherwise too close to tell if one is within that margin. Signs are counted likewise. A percentage is null where the mean size is within the margin. Agreement between methods doesn't show that they're right.", "quantities": [{"quantity": "the mean energy of HX(g) → HX(surface, split or whole), in eV", "methods_and_checks": ["r²SCAN+rVV10, on the lowest structures that a search on learned potentials and DFT's relaxations found. A mean or a change counts from the starting surface. RPBE, rev-vdW-DF2 and HSE06 are single points on the r²SCAN+rVV10 structures and lattice, and of those only rev-vdW-DF2 has dispersion. The cell keeps the untreated lattice, so a modified layer can be strained. Energies have no zero-point, thermal or spin–orbit terms, and none is a barrier. These values haven't been checked against measurements."], "members": [{"member": "F", "note": "The added atoms lie on the surface, and break none of its back bonds. Still whole: 0 of the 1 HF. Formed, and still on the surface: 1 H₂O.", "r²SCAN+rVV10": -0.73, "RPBE": -0.49, "rev-vdW-DF2": -0.63, "HSE06": -0.6}, {"member": "Cl", "note": "The added atoms lie on the surface, and break none of its back bonds. Still whole: 1 of the 1 HCl.", "r²SCAN+rVV10": -0.31, "RPBE": -0.01, "rev-vdW-DF2": -0.29, "HSE06": -0.17}], "agreement": {"margin": 0.03, "all methods": {"on_each_member's_sign": {"agree": 1, "disagree": 0, "too_close_to_tell": 1}, "on_each_pair's_order": {"agree": 1, "disagree": 0}}, "RPBE against r²SCAN+rVV10": {"on_each_member's_sign": {"agree": 1, "disagree": 0, "too_close_to_tell": 1}, "on_each_pair's_order": {"agree": 1, "disagree": 0}, "mean_difference": 0.27, "mean_absolute_difference_as_percent_of_the_mean_size": 51.9, "mean_absolute_difference_in_changes_between_members_as_percent_of_their_mean_size": 14.3}, "rev-vdW-DF2 against r²SCAN+rVV10": {"on_each_member's_sign": {"agree": 2, "disagree": 0}, "on_each_pair's_order": {"agree": 1, "disagree": 0}, "mean_difference": 0.06, "mean_absolute_difference_as_percent_of_the_mean_size": 11.5, "mean_absolute_difference_in_changes_between_members_as_percent_of_their_mean_size": 19.0}, "HSE06 against r²SCAN+rVV10": {"on_each_member's_sign": {"agree": 2, "disagree": 0}, "on_each_pair's_order": {"agree": 1, "disagree": 0}, "mean_difference": 0.135, "mean_absolute_difference_as_percent_of_the_mean_size": 26.0, "mean_absolute_difference_in_changes_between_members_as_percent_of_their_mean_size": 2.4}}}, {"quantity": "the rise of the vacuum level over the slab's inside, in eV", "methods_and_checks": ["r²SCAN+rVV10, on the lowest structures that a search on learned potentials and DFT's relaxations found. A mean or a change counts from the starting surface. RPBE, rev-vdW-DF2 and HSE06 are single points on the r²SCAN+rVV10 structures and lattice, and of those only rev-vdW-DF2 has dispersion. The cell keeps the untreated lattice, so a modified layer can be strained. Energies have no zero-point, thermal or spin–orbit terms, and none is a barrier. These values haven't been checked against measurements."], "members": [{"member": "F", "r²SCAN+rVV10": -0.26, "RPBE": -0.25, "rev-vdW-DF2": -0.25, "HSE06": -0.26}, {"member": "Cl", "r²SCAN+rVV10": 0.14, "RPBE": 0.14, "rev-vdW-DF2": 0.13, "HSE06": 0.14}], "agreement": {"margin": 0.03, "all methods": {"on_each_member's_sign": {"agree": 2, "disagree": 0}, "on_each_pair's_order": {"agree": 1, "disagree": 0}}, "RPBE against r²SCAN+rVV10": {"on_each_member's_sign": {"agree": 2, "disagree": 0}, "on_each_pair's_order": {"agree": 1, "disagree": 0}, "mean_difference": 0.005, "mean_absolute_difference_as_percent_of_the_mean_size": 2.5, "mean_absolute_difference_in_changes_between_members_as_percent_of_their_mean_size": 2.5}, "rev-vdW-DF2 against r²SCAN+rVV10": {"on_each_member's_sign": {"agree": 2, "disagree": 0}, "on_each_pair's_order": {"agree": 1, "disagree": 0}, "mean_difference": 0.0, "mean_absolute_difference_as_percent_of_the_mean_size": 5.0, "mean_absolute_difference_in_changes_between_members_as_percent_of_their_mean_size": 5.0}, "HSE06 against r²SCAN+rVV10": {"on_each_member's_sign": {"agree": 2, "disagree": 0}, "on_each_pair's_order": {"agree": 1, "disagree": 0}, "mean_difference": 0.0, "mean_absolute_difference_as_percent_of_the_mean_size": 0.0, "mean_absolute_difference_in_changes_between_members_as_percent_of_their_mean_size": 0.0}}}, {"quantity": "the energy to take off H₂O(g), in eV", "methods_and_checks": ["r²SCAN+rVV10. Each value is one local removal from the lowest structure that a search found, with ligands from within 5 Å. What stays behind was only relaxed, so a value is an upper bound, and can jump by several eV between members with the atom that was within reach and how well its hole heals. All the methods share those structures, so their agreement doesn't make such a jump a trend in etching. None has been checked against a measurement. RPBE, rev-vdW-DF2 and HSE06 are single points on the r²SCAN+rVV10 structures and lattice, and of those only rev-vdW-DF2 has dispersion. The cell keeps the untreated lattice, so a modified layer can be strained. Energies have no zero-point, thermal or spin–orbit terms, and none is a barrier."], "members": [{"member": "F", "note": "Bonds cut: none. It had 2 of its 2 ligands already.", "r²SCAN+rVV10": 0.71, "RPBE": 0.34, "rev-vdW-DF2": 0.65, "HSE06": 0.54}, {"member": "Cl", "note": "Bonds cut: 1 Si–O and 1 Cl–H. It had 1 of its 2 ligands, and took 1 from other atoms.", "r²SCAN+rVV10": 0.86, "RPBE": 0.61, "rev-vdW-DF2": 0.84, "HSE06": 0.74}], "agreement": {"margin": 0.03, "all methods": {"on_each_member's_sign": {"agree": 2, "disagree": 0}, "on_each_pair's_order": {"agree": 1, "disagree": 0}}, "RPBE against r²SCAN+rVV10": {"on_each_member's_sign": {"agree": 2, "disagree": 0}, "on_each_pair's_order": {"agree": 1, "disagree": 0}, "mean_difference": -0.31, "mean_absolute_difference_as_percent_of_the_mean_size": 39.5, "mean_absolute_difference_in_changes_between_members_as_percent_of_their_mean_size": 80.0}, "rev-vdW-DF2 against r²SCAN+rVV10": {"on_each_member's_sign": {"agree": 2, "disagree": 0}, "on_each_pair's_order": {"agree": 1, "disagree": 0}, "mean_difference": -0.04, "mean_absolute_difference_as_percent_of_the_mean_size": 5.1, "mean_absolute_difference_in_changes_between_members_as_percent_of_their_mean_size": 26.7}, "HSE06 against r²SCAN+rVV10": {"on_each_member's_sign": {"agree": 2, "disagree": 0}, "on_each_pair's_order": {"agree": 1, "disagree": 0}, "mean_difference": -0.145, "mean_absolute_difference_as_percent_of_the_mean_size": 18.5, "mean_absolute_difference_in_changes_between_members_as_percent_of_their_mean_size": 33.3}}}]}